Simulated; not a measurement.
{"formula": "Ba3CmSe7", "space_group": "Imm2", "property": "Bader charges", "method": {"name": "r²SCAN+rVV10, with Bader's analysis of the density", "program": "our DFT code", "known_error": "In our tests on over 100 crystals, our DFT code's and VASP's mean charges of an element differed by 0.01 e in the median, and by about 0.3 e at most, in perchlorates, where our DFT code's match a calculation with all the electrons."}, "notes": ["Sites are numbered by element in the order of the structure's list, and are given only where an element's atoms differ by 0.05 e or more.", "A Bader charge is not an oxidation state: in a salt it's usually smaller, and in an alloy it also counts how the atoms share the space.", "Our own script averages the atoms' charges, and gives any maximum of the density on a bond between two like atoms of a non-metal or metalloid to those atoms.", "Electrons between the atoms, as in an electride, count as an atom's unless the density has a maximum there.", "The values leave out spin–orbit coupling.", "The remaining notes are on the crystal's structure and ground state.", "Nearly all the compounds of Cm from which the hull is built are copies of like elements' compounds, so a missing competing phase is likelier than usual."], "caution": "The crystal's structure or ground state is in some doubt; see the notes after the results.", "values": {"mean_charges_e": {"Ba": 1.44, "Cm": 1.77, "Se": -0.87}, "charges_of_unlike_sites_e": {"Se1": -1.17, "Se2": -0.64, "Se3": -1.21, "Se4": -0.6}, "mean_basin_volumes_Å3": {"Ba": 27.2, "Cm": 19.6, "Se": 34.3}}, "structure": {"cell": {"a": 5.782, "b": 12.414, "c": 9.551}, "sites": [["Ba", "2a", 0, 0, 0], ["Ba", "4d", 0, 0.2587, 0.2896], ["Cm", "2b", 0, 0.5, 0.9157], ["Se", "2a", 0, 0, 0.3522], ["Se", "4c", 0.2944, 0, 0.7017], ["Se", "4d", 0, 0.2646, 0.9448], ["Se", "4d", 0, 0.4048, 0.6164]], "relaxed_in": "r²SCAN+rVV10", "starting_structure": "a guess, made by putting other elements into another crystal's structure, with its cell estimated from like compounds, by learned potentials and a fit to DFT's volumes"}, "ground_state": {"method": "r²SCAN+rVV10", "program": "our DFT code", "energy_above_hull_meV_per_atom": 77, "magnetic_order": "ferromagnetic"}, "notes_on_the_results": {"notes": ["The remaining notes are on the crystal's structure and ground state.", "The ground state's Fermi level lies about 0.4 eV below a gap of about 0.8 eV, with 1 hole between them for every 11 atoms.", "r²SCAN+rVV10 can choose the wrong magnetic order in a metal."]}, "run_times": {"this_property": ["Our DFT code, r²SCAN+rVV10 single point with Bader charges (11 atoms, 384 k-points, spin-polarised): 3.3 min on 16 vCPUs (Intel Xeon)."]}}